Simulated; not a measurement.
{"material": "F-43m InP(110) on P-4m2 AlInAs₂(100) [zincblende (110)]", "family": "junctions of semiconductors and insulators", "design": {"substrate": "AlInAs2", "film": "InP", "fit": 1}, "method": "One abrupt interface between two stoichiometric slabs in vacuum, at 0 K, with the film strained to the substrate. Indices are on the axes of each space group's standard setting. Each crystal was relaxed beforehand in r²SCAN+rVV10 in VASP. The learned potential PET-MAD ranked its faces and endings, and with D3 chose the arrangement, and but for magnetic metals and some other magnets set the film's thinning and inner displacements and each slab's far face, which DFT holds as they are. r²SCAN+rVV10 in our DFT code (PAW, 480 eV, dipole correction) relaxed up to 6 Å on each side of the interface, and the same atoms of each slab alone, for up to three pairs of endings. The values are those of the pair with the highest work of separation less the cost of its two cuts, which is the potential's less what the bare slabs gain in DFT. Band edges are those of the unstrained bulk crystals in HSE06, plus any spin–orbit shift from r²SCAN in VASP, lined up by the atoms' potentials in each slab's middle, and followed to the interface along any field there.", "check_against_measurements": {"summary": "The valence offsets were compared with published measurements on 103 pairs, whatever face was measured, and the conduction offsets on 40, many of them derived from measured gaps. They were 0.91 and 0.93 eV off (root mean square). Half of the valence offsets were within 0.38 eV, but 19 missed by over 1 eV, and the worst by 3.9 eV. Sorted afterwards, those with a face that is said to be made neutral by a partly filled plane, or with a warning of a field, did no better than predicting no change, and those with a gap of over 6 eV were about 1.2 eV off. The work and the dipole are unchecked. About a fifth of the library was added after this comparison: most of its magnets, ordered alloys and semimetals, every crystal of over 24 atoms, and those with Pr, Nd or a noble gas.", "properties": {"valence offset": {"bar": "missed, with a mean error in a change of 0.92 eV, against a bar of 0.35 and 1.76 for predicting no change", "least_change_taken_as_resolved": "0.95 eV"}, "conduction offset": {"bar": "missed, with a mean error in a change of 0.70 eV, against a bar of 0.35 and 1.42 for predicting no change", "least_change_taken_as_resolved": "0.95 eV"}}}, "known_limit": "Our DFT code often warns that a k-mesh, which is shifted off Γ, lacks the crystal's symmetry. For 107 bulk crystals with that warning, the HSE06 gaps were within 0.1 eV of VASP's. Its effect on the slabs is untested.", "warnings": ["Under this face, AlInAs₂'s ordered cell has planes with unlike shares of In and Al, where a random alloy's are alike. So its bare levels and the values belong to this ordering and ending, and needn't be the alloy's.", "AlInAs₂ is a small ordered cell, which stands for a crystal whose mixed atoms are usually disordered. Its gap and band edges may differ from a random one's by a few tenths of an eV.", "Nothing tests how far the two crystals would react in time, or whether this interface could be grown. Other faces, endings or oxygen contents can give very different values."], "substrate": {"formula": "AlInAs2", "space_group": "P-4m2", "lattice_lengths_A": [4.14, 4.14, 5.898], "face": "(100)", "cells_in_the_ending": 1, "outer_planes_before_relaxing": "AlAs, InAs at 2.1 Å", "on_the_relaxed_bare_face": "each element's outermost atom lies at a depth of 0.0 Å for As, 0.8 Å for Al and 2.2 Å for In", "hse06_gap_eV": 1.4, "r2scan_rvv10_gap_without_spin_orbit_coupling_eV": 1.22, "spin_orbit_coupling_included": true, "bare_ionisation_energy_eV": 5.45, "bare_electron_affinity_eV": 4.05}, "film": {"formula": "InP", "space_group": "F-43m", "lattice_lengths_A": [5.886, 5.886, 5.886], "face": "(110)", "cells_in_the_ending": 1, "outer_planes_before_relaxing": "InP, InP at 2.1 Å", "on_the_relaxed_bare_face": "each element's outermost atom lies at a depth of 0.0 Å for P and 0.7 Å for In", "note": "The lattice lengths are the unstrained crystal's, and the bare levels the strained film's.", "hse06_gap_eV": 1.38, "r2scan_rvv10_gap_without_spin_orbit_coupling_eV": 1.06, "spin_orbit_coupling_included": true, "bare_ionisation_energy_eV": 5.61, "bare_electron_affinity_eV": 4.23}, "fit": "1 cell of InP(110) on 1 of AlInAs₂(100), with [1-10] along [010], in 24.4 Å² and 46 atoms; the film is strained by +0.2% and −0.5% in the plane and +0.1% along its normal", "values": {"valence_offset_eV": -0.26, "conduction_offset_eV": -0.28, "work_of_separation_J_per_m2": 1.82, "shortest_distance_across_A": 2.37, "interface_dipole_eV": -0.1, "alignment": "staggered (type II), with the lower conduction edge in InP and the higher valence edge in AlInAs₂"}, "standard_errors": {}, "definitions": {"valence_offset_eV": "The film's valence edge less the substrate's.", "conduction_offset_eV": "The film's conduction edge less the substrate's.", "work_of_separation_J_per_m2": "The energy to part the interface into two relaxed slabs, with the film still strained.", "shortest_distance_across_A": "The shortest distance between an atom of the substrate and one of the film.", "interface_dipole_eV": "How far joining raises the film's levels against the substrate's, from where a common vacuum level puts them."}, "search": ["the learned potential PET-MAD, with D3's dispersion, relaxed 32 placings of 2 pairs of endings, and has a work of separation of 1.81 J/m² for this one", "AlInAs₂ ends, before relaxing and in one cell of its face, in AlAs, InAs at 2.1 Å", "InP ends, before relaxing and in one cell of its face, in InP, InP at 2.1 Å", "AlInAs₂'s indices are on its ordered cell's axes, and its (100) is the (110) face of its parent zincblende"], "other_endings": ["in the same DFT with AlInAs₂ ending in InAs, AlAs at 2.1 Å, which ranks 0.23 J/m² behind: valence offset −0.22 eV, conduction offset −0.24 eV, dipole +0.08 eV and work of separation 1.59 J/m², with a bare ionisation energy of 5.31 eV for AlInAs₂ and P–In nearest across (its joined cell's furthest atom, of As, moved 0.10 Å)"], "bonding": "shortest distance across 2.37 Å (P–Al, the film's atom first); contacts within 1.17 times their covalent radii and 0.7 Å of both atoms' shortest: P–Al 4.1 per nm² at 2.37 Å, In–As 4.1 per nm² at 2.62 Å", "structure": {"cell_A": [[4.14, 0.0, 0.0], [0.0, 5.898, 0.0], [0.0, 0.0, 60.48]], "symbols": "In As Al As In As Al As In As Al As In As Al As In As Al As In As Al As In P In P In P In P In P In P In P In P In P In P In P", "substrate_atoms": 24, "positions_from_the_learned_potential_A": [[4.14, 5.46, 7.92], [2.07, 4.08, 7.26], [2.07, 2.95, 9.44], [0.0, 1.6, 9.51], [0.0, 5.88, 11.61], [2.07, 4.27, 11.57], [2.07, 2.95, 13.65], [0.0, 1.6, 13.65], [0.0, 0.0, 15.72], [2.07, 4.3, 15.72], [2.07, 2.95, 17.79], [0.0, 1.6, 17.79], [0.0, 0.0, 19.86], [2.07, 4.3, 19.86], [2.07, 2.95, 21.93], [0.0, 1.6, 21.93], [0.0, 0.0, 24.0], [2.07, 4.3, 24.0], [2.07, 2.95, 26.06], [4.14, 1.6, 26.07], [4.14, 0.0, 28.14], [2.07, 4.29, 28.12], [2.06, 2.95, 30.18], [4.13, 1.6, 30.22], [4.13, 5.38, 52.56], [2.06, 4.14, 53.22], [2.07, 2.83, 51.0], [4.14, 1.36, 50.9], [4.13, 5.78, 48.8], [2.06, 4.29, 48.86], [2.06, 2.85, 46.76], [4.13, 1.37, 46.76], [4.13, 5.8, 44.67], [2.06, 4.32, 44.67], [2.06, 2.85, 42.59], [4.13, 1.37, 42.59], [4.13, 5.8, 40.51], [2.06, 4.32, 40.51], [2.06, 2.85, 38.42], [4.13, 1.37, 38.42], [4.13, 5.79, 36.36], [2.06, 4.31, 36.33], [2.06, 2.85, 34.23], [4.13, 1.36, 34.29], [4.13, 5.8, 32.22], [2.06, 4.3, 32.13]], "relaxed_positions_A": [[4.14, 5.46, 7.92], [2.07, 4.08, 7.26], [2.07, 2.95, 9.44], [0.0, 1.6, 9.51], [0.0, 5.88, 11.61], [2.07, 4.27, 11.57], [2.07, 2.95, 13.65], [0.0, 1.6, 13.65], [0.0, 0.0, 15.72], [2.07, 4.3, 15.72], [2.07, 2.95, 17.79], [0.0, 1.6, 17.79], [0.0, 0.0, 19.86], [2.07, 4.3, 19.86], [2.07, 2.95, 21.93], [0.0, 1.6, 21.93], [0.0, 0.0, 24.0], [2.07, 4.3, 24.0], [2.07, 2.95, 26.06], [4.14, 1.6, 26.07], [4.14, 0.0, 28.14], [2.07, 4.29, 28.12], [2.06, 2.95, 30.18], [4.13, 1.6, 30.22], [4.13, 5.38, 52.56], [2.06, 4.14, 53.22], [2.07, 2.83, 51.0], [4.14, 1.36, 50.9], [4.13, 5.78, 48.8], [2.06, 4.29, 48.86], [2.06, 2.85, 46.76], [4.13, 1.37, 46.76], [4.13, 5.8, 44.67], [2.06, 4.32, 44.67], [2.06, 2.85, 42.59], [4.13, 1.37, 42.59], [4.13, 5.8, 40.51], [2.06, 4.32, 40.51], [2.06, 2.85, 38.42], [4.13, 1.37, 38.42], [4.13, 5.79, 36.36], [2.06, 4.31, 36.33], [2.06, 2.85, 34.23], [4.13, 1.36, 34.29], [4.13, 5.8, 32.22], [2.06, 4.3, 32.13]], "largest_force_eV_per_A": 0.064}, "run_times": ["structure search with the learned potential PET-MAD and D3 (46 atoms): 113 s on 16 vCPUs (Intel Xeon).", "r²SCAN+rVV10 potentials and edges of a bulk crystal in our DFT code, 2 runs (2 to 4 atoms): 4 to 13 s each on 16 vCPUs (AMD EPYC, Intel Xeon).", "HSE06 band edges of a bulk crystal in our DFT code, 2 runs (2 to 4 atoms): 7 to 19 s each on 16 vCPUs (AMD EPYC, Intel Xeon).", "r²SCAN+rVV10 relaxation of a slab in our DFT code, 5 runs (22 to 46 atoms): 32 to 55 s each on 16 vCPUs (AMD EPYC).", "r²SCAN+rVV10 single point of a slab in our DFT code, 5 runs (22 to 46 atoms): 14 to 44 s each on 16 vCPUs (AMD EPYC, Intel Xeon)."]}